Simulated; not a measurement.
{"formula": "Ac2O(CN2)2", "space_group": "C2/c", "property": "effective masses", "method": {"name": "r²SCAN without spin–orbit coupling or phonons, as the bare bands' conductivity masses, averaged over each edge's carriers at 300 K", "program": "The DFT code and BoltzTraP2 26.3.1", "known_error": "In our tests against HSE06 with spin–orbit coupling, r²SCAN's mean masses were 8% off for the electrons of 12 semiconductors and 13% off for the holes of nine, which were mostly too light."}, "notes": ["A carrier's mass is the harmonic mean over directions.", "The distance to the next band is the least at one k-point, among the states within 0.1 eV of the edge.", "Spin–orbit coupling on its heavy atoms can change the masses markedly.", "Coordinates of k are in the reciprocal axes of the conventional cell.", "The remaining notes are on the crystal's structure and ground state.", "The gap in r²SCAN is typically 20 to 30% too narrow, by our tests."], "structure": {"cell": {"a": 14.002, "b": 6.484, "c": 6.274, "beta": 105.42}, "sites": [["Ac", "8f", 0.1016, 0.215, 0.0771], ["C", "8f", 0.1511, 0.2719, 0.6124], ["O", "4e", 0, 0.9766, 0.25], ["N", "8f", 0.0916, 0.3795, 0.478], ["N", "8f", 0.2066, 0.1583, 0.7466]], "relaxed_in": "r²SCAN", "starting_structure": "a guess, made by putting other elements into another crystal's structure, and relaxing or resizing it with learned potentials"}, "values": {"electron_mass_mₑ": 1.1, "electron_masses_by_direction_mₑ": {"at 7° from the normal to the ab plane": 0.72, "at 7° from a": 1.1, "along b": 2.1}, "electron_density_of_states_mass_mₑ": 1.8, "effective_density_of_conduction_states_at_300_K_per_cm3": 6.1e+19, "conduction_bottom_at": "near k = (0.23, 0, −0.34)", "distance_to_the_next_conduction_band_eV": 0.37, "hole_mass_mₑ": 1.8, "hole_masses_by_direction_mₑ": {"along b": 0.85, "at 5° from the normal to the ab plane": 2.8, "at 5° from a": 10}, "hole_density_of_states_mass_mₑ": 3.6, "effective_density_of_valence_states_at_300_K_per_cm3": 1.7e+20, "valence_top_at": "zone-boundary point k = (0.5, 0.5, −0.5)", "distance_to_the_next_valence_band_eV": 0.0}, "ground_state": {"method": "r²SCAN", "program": "dft", "energy_above_hull_meV_per_atom": 0, "magnetic_order": "none"}, "run_times": {"this_property": ["r²SCAN single point with band energies, 6 runs (18 atoms, 48 k-points): from 6 s (bands at 46 k-points) to 87 s (bands at 320 k-points) on 16 vCPUs, summing to 3.5 min.", "r²SCAN single point with band energies (18 atoms, 48 k-points, bands at 1 k-point): 21 s on 4 vCPUs (Intel Xeon).", "BoltzTraP2, band interpolation and Boltzmann transport (18 atoms, 6 bands, 608 irreducible k-points): 31 s on 4 vCPUs (AMD EPYC).", "Together these used 59 vCPU-minutes."]}}